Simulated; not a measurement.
{"material": "F-43m ZnS(100) on I-42m Cu₂WS₄(001)", "family": "junctions of semiconductors and insulators", "design": {"substrate": "Cu2WS4", "film": "ZnS", "fit": 1}, "method": "One abrupt interface between two stoichiometric slabs in vacuum, at 0 K, with the film strained to the substrate. Indices are on the axes of each space group's standard setting. Each crystal was relaxed beforehand in r²SCAN+rVV10 in VASP. The learned potential PET-MAD ranked its faces and endings, and with D3 chose the arrangement, and but for magnetic metals and some other magnets set the film's thinning and inner displacements and each slab's far face, which DFT holds as they are. r²SCAN+rVV10 in our DFT code (PAW, 480 eV, dipole correction) relaxed up to 6 Å on each side of the interface, and the same atoms of each slab alone, for up to three pairs of endings. The values are those of the pair with the highest work of separation less the cost of its two cuts, which is the potential's less what the bare slabs gain in DFT. Band edges are those of the unstrained bulk crystals in HSE06, plus any spin–orbit shift from r²SCAN in VASP, lined up by the atoms' potentials in each slab's middle, and followed to the interface along any field there.", "check_against_measurements": {"summary": "The valence offsets were compared with published measurements on 103 pairs, whatever face was measured, and the conduction offsets on 40, many of them derived from measured gaps. They were 0.91 and 0.93 eV off (root mean square). Half of the valence offsets were within 0.38 eV, but 19 missed by over 1 eV, and the worst by 3.9 eV. Sorted afterwards, those with a face that is said to be made neutral by a partly filled plane, or with a warning of a field, did no better than predicting no change, and those with a gap of over 6 eV were about 1.2 eV off. The work and the dipole are unchecked. About a fifth of the library was added after this comparison: most of its magnets, ordered alloys and semimetals, every crystal of over 24 atoms, and those with Pr, Nd or a noble gas.", "properties": {"valence offset": {"bar": "missed, with a mean error in a change of 0.92 eV, against a bar of 0.35 and 1.76 for predicting no change", "least_change_taken_as_resolved": "0.95 eV"}, "conduction offset": {"bar": "missed, with a mean error in a change of 0.70 eV, against a bar of 0.35 and 1.42 for predicting no change", "least_change_taken_as_resolved": "0.95 eV"}}}, "known_limit": "Our DFT code often warns that a k-mesh, which is shifted off Γ, lacks the crystal's symmetry. For 107 bulk crystals with that warning, the HSE06 gaps were within 0.1 eV of VASP's. Its effect on the slabs is untested.", "warnings": ["Nothing tests how far the two crystals would react in time, or whether this interface could be grown. Other faces, endings or oxygen contents can give very different values."], "caution": "Some of these results are doubtful; see the notes after them.", "substrate": {"formula": "Cu2WS4", "space_group": "I-42m", "lattice_lengths_A": [5.397, 5.397, 10.104], "face": "(001)", "cells_in_the_ending": 1, "outer_planes_before_relaxing": "S₂, Cu₂W at 1.3 Å, S₂ at 2.6 Å", "on_the_relaxed_bare_face": "each element's outermost atom lies at a depth of 0.0 Å for S, 1.3 Å for W and 1.3 Å for Cu", "hse06_gap_eV": 2.3, "r2scan_rvv10_gap_without_spin_orbit_coupling_eV": 1.61, "spin_orbit_coupling_included": true, "bare_ionisation_energy_eV": 6.33, "bare_electron_affinity_eV": 4.02}, "film": {"formula": "ZnS", "space_group": "F-43m", "lattice_lengths_A": [5.37, 5.37, 5.37], "face": "(100)", "cells_in_the_ending": 2, "outer_planes_before_relaxing": "Zn, S₂ at 1.3 Å, Zn₂ at 2.7 Å", "on_the_relaxed_bare_face": "each element's outermost atom lies at a depth of 0.0 Å for Zn and 0.2 Å for S", "note": "The lattice lengths are the unstrained crystal's, and the bare levels the strained film's.", "hse06_gap_eV": 3.4, "r2scan_rvv10_gap_without_spin_orbit_coupling_eV": 2.7, "spin_orbit_coupling_included": true, "bare_ionisation_energy_eV": 6.34, "bare_electron_affinity_eV": 2.93}, "fit": "2 cells of ZnS(100) on 1 of Cu₂WS₄(001), with [001] along [100], in 29.1 Å² and 56 atoms; the film is strained by +0.5% and +0.5% in the plane and −0.5% along its normal", "values": {"valence_offset_eV": 1.04, "conduction_offset_eV": 2.15, "work_of_separation_J_per_m2": 0.46, "shortest_distance_across_A": 2.78, "interface_dipole_eV": 1.05, "alignment": "staggered (type II), with the lower conduction edge in Cu₂WS₄ and the higher valence edge in ZnS"}, "standard_errors": {}, "definitions": {"valence_offset_eV": "The film's valence edge less the substrate's.", "conduction_offset_eV": "The film's conduction edge less the substrate's.", "work_of_separation_J_per_m2": "The energy to part the interface into two relaxed slabs, with the film still strained.", "shortest_distance_across_A": "The shortest distance between an atom of the substrate and one of the film.", "interface_dipole_eV": "How far joining raises the film's levels against the substrate's, from where a common vacuum level puts them."}, "search": ["the learned potential PET-MAD, with D3's dispersion, relaxed 32 placings of 2 pairs of endings, and has a work of separation of 0.52 J/m² for this one", "Cu₂WS₄ ends, before relaxing and in one cell of its face, in S₂, Cu₂W at 1.3 Å, S₂ at 2.6 Å", "ZnS(100) is made neutral by a partly filled outer plane, and ends, before relaxing and in 2 cells of its face, in Zn, S₂ at 1.3 Å, Zn₂ at 2.7 Å"], "other_endings": ["in the same DFT with ZnS ending in S, Zn₂ at 1.3 Å, S₂ at 2.7 Å, which ranks 0.56 J/m² behind: valence offset −1.75 eV, conduction offset −0.65 eV, dipole −0.01 eV and work of separation 0.19 J/m², with a bare ionisation energy of 8.07 eV for ZnS and S–S nearest across (its joined cell's furthest atom, of Zn, moved 0.46 Å)"], "bonding": "shortest distance across 2.78 Å (Zn–S, the film's atom first); contacts within 1.17 times their covalent radii and 0.7 Å of both atoms' shortest: none", "structure": {"cell_A": [[5.397, 0.0, 0.0], [0.0, 5.397, 0.0], [0.0, 0.0, 50.4]], "symbols": "S S Cu Cu W S S S S Cu Cu W S S S S Cu Cu W S S S S Cu Cu W S S Zn S S Zn Zn S S Zn Zn S S Zn Zn S S Zn Zn S S Zn Zn S S Zn Zn S S Zn", "substrate_atoms": 28, "positions_from_the_learned_potential_A": [[3.99, 3.99, 6.84], [1.41, 1.41, 6.84], [0.0, 2.69, 8.14], [2.7, 0.0, 8.14], [2.7, 2.7, 8.13], [1.41, 3.98, 9.43], [3.98, 1.41, 9.43], [1.29, 1.29, 11.96], [4.11, 4.11, 11.96], [2.7, 0.0, 13.25], [0.0, 2.7, 13.25], [0.0, 0.0, 13.25], [4.11, 1.29, 14.54], [1.29, 4.11, 14.54], [3.99, 3.99, 17.01], [1.41, 1.41, 17.01], [0.0, 2.7, 18.3], [2.7, 0.0, 18.3], [2.7, 2.7, 18.3], [1.41, 3.99, 19.59], [3.99, 1.41, 19.59], [1.31, 1.3, 22.11], [4.11, 4.1, 22.11], [2.71, 5.39, 23.41], [0.01, 2.7, 23.4], [0.01, 5.4, 23.37], [4.11, 1.29, 24.69], [1.3, 4.1, 24.69], [2.7, 0.0, 43.56], [4.19, 3.91, 43.36], [1.2, 1.49, 43.36], [2.69, 2.7, 41.98], [5.39, 0.0, 41.98], [4.03, 1.34, 40.64], [1.36, 4.06, 40.64], [2.7, 0.0, 39.29], [5.4, 2.7, 39.31], [4.05, 4.05, 37.97], [1.35, 1.35, 37.97], [2.7, 2.7, 36.64], [5.4, 0.01, 36.64], [4.05, 1.35, 35.3], [1.35, 4.05, 35.3], [2.7, 0.01, 33.97], [5.4, 2.7, 33.97], [4.05, 4.05, 32.63], [1.35, 1.35, 32.63], [2.7, 2.71, 31.27], [5.39, 0.01, 31.29], [4.05, 1.35, 29.97], [1.34, 4.06, 29.98], [2.69, 0.01, 28.6], [5.39, 2.71, 28.6], [3.92, 3.93, 27.28], [1.47, 1.48, 27.28], [5.39, 0.01, 26.65]], "relaxed_positions_A": [[3.99, 3.99, 6.84], [1.41, 1.41, 6.84], [0.0, 2.69, 8.14], [2.7, 0.0, 8.14], [2.7, 2.7, 8.13], [1.41, 3.98, 9.43], [3.98, 1.41, 9.43], [1.29, 1.29, 11.96], [4.11, 4.11, 11.96], [2.7, 0.0, 13.25], [0.0, 2.7, 13.25], [0.0, 0.0, 13.25], [4.11, 1.29, 14.54], [1.29, 4.11, 14.54], [3.99, 3.99, 17.01], [1.41, 1.41, 17.01], [0.0, 2.7, 18.3], [2.7, 0.0, 18.3], [2.7, 2.7, 18.3], [1.41, 3.99, 19.59], [3.99, 1.41, 19.59], [1.31, 1.3, 22.09], [4.1, 4.1, 22.09], [2.7, 5.4, 23.4], [0.0, 2.7, 23.4], [0.0, 5.4, 23.35], [4.12, 1.28, 24.68], [1.28, 4.12, 24.68], [2.69, 0.0, 43.55], [4.19, 3.91, 43.35], [1.2, 1.49, 43.35], [2.69, 2.7, 41.97], [5.39, 0.0, 41.97], [4.03, 1.34, 40.63], [1.36, 4.06, 40.63], [2.7, 0.0, 39.28], [5.39, 2.7, 39.3], [4.05, 4.05, 37.96], [1.35, 1.35, 37.96], [2.7, 2.7, 36.63], [5.4, 0.01, 36.63], [4.05, 1.35, 35.29], [1.35, 4.05, 35.29], [2.7, 0.01, 33.96], [5.4, 2.7, 33.96], [4.05, 4.05, 32.62], [1.35, 1.35, 32.62], [2.7, 2.7, 31.28], [5.4, 0.0, 31.29], [4.05, 1.35, 29.96], [1.34, 4.06, 29.96], [2.7, 0.0, 28.61], [5.4, 2.7, 28.61], [3.9, 3.91, 27.24], [1.49, 1.5, 27.25], [5.4, 0.0, 26.79]], "largest_force_eV_per_A": 0.022}, "notes_on_the_results": {"warnings": ["ZnS's bare levels, and so the dipole, are those of its partly filled plane, and may be far from a real surface's. So may the line-up, where the crystals hardly bond."]}, "run_times": ["structure search with the learned potential PET-MAD and D3 (56 atoms): 173 s on 16 vCPUs (AMD EPYC).", "r²SCAN+rVV10 potentials and edges of a bulk crystal in our DFT code, 2 runs (2 to 7 atoms): 4 to 9 s each on 16 vCPUs (AMD EPYC).", "HSE06 band edges of a bulk crystal in our DFT code, 2 runs (2 to 7 atoms): 9 to 12 s each on 16 vCPUs (AMD EPYC, Intel Xeon).", "r²SCAN+rVV10 relaxation of a slab in our DFT code, 5 runs (28 to 56 atoms): 23 to 154 s each on 16 vCPUs (AMD EPYC, Intel Xeon).", "r²SCAN+rVV10 single point of a slab in our DFT code, 5 runs (28 to 56 atoms): 14 to 35 s each on 16 vCPUs (AMD EPYC, Intel Xeon)."]}